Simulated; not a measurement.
{"material": "Fm-3m Au(100) on Fm-3m CsF(100)", "family": "metals on semiconductors and insulators", "design": {"substrate": "CsF", "film": "Au", "fit": 1}, "method": "One abrupt interface between two stoichiometric slabs in vacuum, at 0 K, with the film strained to the substrate. Indices are on the axes of each space group's standard setting. Each crystal was relaxed beforehand in r²SCAN+rVV10 in VASP. The learned potential PET-MAD ranked its faces and endings, and with D3 chose the arrangement, and but for magnetic metals and some other magnets set the film's thinning and inner displacements and each slab's far face, which DFT holds as they are. r²SCAN+rVV10 in our DFT code (PAW, 480 eV, dipole correction) relaxed up to 6 Å on each side of the interface, and the same atoms of each slab alone, for up to three pairs of endings. The values are those of the pair with the highest work of separation less the cost of its two cuts, which is the potential's less what the bare slabs gain in DFT. Band edges are those of the unstrained bulk crystals in HSE06, plus any spin–orbit shift from r²SCAN in VASP, lined up by the atoms' potentials in each slab's middle, and followed to the interface along any field there.", "check_against_measurements": {"summary": "The barriers were compared with published measurements on 249 pairs, whatever face was measured and with a pair's two barriers related by its measured gap, and were 0.45 eV off for electrons and 0.53 for holes (root mean square), with the largest misses on wide gaps. Their differences between two substrates under one metal beat predicting none, though for electrons only narrowly without the gaps of over 5 eV, but those between two metals on one substrate didn't: they were 0.44 eV off against 0.38, though 70% of those measured at 0.2 eV or more had the right sign. The works were compared with those of 62 pairs, mostly from liquid drops on ceramics or glass and then raised by 28% (the median by which the solid metals' calculated surface energies exceed their liquids' measured surface tensions), and were 0.76 J/m² too high on average, most of all on nitrides, SiC and diamond, and their differences were worse than predicting none (1.04 against 0.54 J/m²). The dipole is unchecked. Where two metals' barriers were calculated to differ by 0.65 eV or more, the measured difference was typically a third of that, so a ranking of metals is the calculation's, and may not hold in real contacts. The 25 electron barriers that were calculated at 0.6 eV or less, with 1.5 eV or more for holes, were 0.5 eV too low on average. About a fifth of the library was added after this comparison: most of its magnets, ordered alloys and semimetals, every crystal of over 24 atoms, and those with Pr, Nd or a noble gas. Eleven electron barriers with those metals, seven of them Cr's, were then 0.77 eV off, or 0.43 without Cr on BN, which was 2.2 eV too low. Three more were stopped unfinished.", "properties": {"electron barrier": {"bar": "missed, with an error in a change of substrate of 0.63 eV, against a bar of 0.40 and 1.31 for predicting no change", "least_change_taken_as_resolved": "0.65 eV"}, "hole barrier": {"bar": "missed, with an error in a change of substrate of 0.80 eV, against a bar of 0.40 and 1.71 for predicting no change", "least_change_taken_as_resolved": "0.8 eV"}}, "failed": {"a barrier's change between two metals on one substrate": "an error of 0.44 eV, against a bar of 0.40 and 0.38 for predicting no change", "work of separation": "an error in a change of 1.04 J/m², against a bar of 0.45 and 0.54 for predicting no change"}}, "warnings": ["Nothing tests how far the two crystals would react in time, or whether this interface could be grown. Other faces, endings or oxygen contents can give very different values."], "caution": "Some of these results are doubtful; see the notes after them.", "substrate": {"formula": "CsF", "space_group": "Fm-3m", "lattice_lengths_A": [5.951, 5.951, 5.951], "face": "(100)", "cells_in_the_ending": 1, "outer_planes_before_relaxing": "CsF, CsF at 3.0 Å", "on_the_relaxed_bare_face": "each element's outermost atom lies at a depth of 0.0 Å for Cs and 0.1 Å for F", "hse06_gap_eV": 7.35, "r2scan_rvv10_gap_without_spin_orbit_coupling_eV": 6.09, "spin_orbit_coupling_included": true, "bare_ionisation_energy_eV": 6.78, "bare_electron_affinity_eV": -0.57}, "film": {"formula": "Au", "space_group": "Fm-3m", "lattice_lengths_A": [4.112, 4.112, 4.112], "face": "(100)", "cells_in_the_ending": 1, "outer_planes_before_relaxing": "Au, Au at 2.1 Å", "note": "The lattice lengths are the unstrained crystal's, and the bare levels the strained film's.", "bare_work_function_eV": 5.24}, "fit": "2 cells of Au(100) on 1 of CsF(100), with [010] along [011], in 17.7 Å² and 26 atoms; the film is strained by +2.3% and +2.3% in the plane and −4.4% along its normal", "values": {"electron_barrier_eV": 5.17, "hole_barrier_eV": 2.17, "work_of_separation_J_per_m2": 0.33, "shortest_distance_across_A": 3.88, "interface_dipole_eV": 0.63}, "standard_errors": {}, "definitions": {"electron_barrier_eV": "The substrate's conduction edge less the Fermi level.", "hole_barrier_eV": "The Fermi level less the substrate's valence edge.", "work_of_separation_J_per_m2": "The energy to part the interface into two relaxed slabs, with the film still strained.", "shortest_distance_across_A": "The shortest distance between an atom of the substrate and one of the film.", "interface_dipole_eV": "How far joining raises the film's levels against the substrate's, from where a common vacuum level puts them."}, "search": ["the learned potential PET-MAD, with D3's dispersion, relaxed 32 placings, and has a work of separation of 0.34 J/m² for this one", "CsF ends, before relaxing and in one cell of its face, in CsF, CsF at 3.0 Å"], "other_endings": [], "bonding": "shortest distance across 3.88 Å (Au–Cs, the film's atom first); contacts within 1.17 times their covalent radii and 0.7 Å of both atoms' shortest: Au–Cs 22.6 per nm² at 3.88–3.97 Å", "structure": {"cell_A": [[4.208, 0.0, 0.0], [0.0, 4.208, 0.0], [0.0, 0.0, 44.8]], "symbols": "Cs F Cs F Cs F Cs F Cs F Cs F Cs F Au Au Au Au Au Au Au Au Au Au Au Au", "substrate_atoms": 14, "positions_from_the_learned_potential_A": [[4.21, 0.0, 6.84], [2.1, 2.1, 6.95], [2.11, 2.11, 9.86], [4.21, 0.01, 9.79], [0.0, 0.0, 12.85], [2.1, 2.1, 12.85], [2.1, 2.1, 15.82], [0.0, 0.0, 15.82], [0.0, 0.0, 18.8], [2.1, 2.1, 18.8], [2.07, 2.12, 21.83], [4.16, 0.02, 21.77], [4.16, 0.05, 24.84], [2.06, 2.15, 24.71], [4.19, 0.11, 37.96], [4.19, 2.22, 36.01], [4.19, 0.12, 34.02], [4.19, 2.22, 32.04], [4.19, 0.11, 30.06], [4.19, 2.21, 28.11], [2.08, 2.22, 37.96], [2.08, 0.11, 36.01], [2.08, 2.22, 34.02], [2.09, 0.12, 32.04], [2.08, 2.22, 30.06], [2.09, 0.12, 28.11]], "relaxed_positions_A": [[4.21, 0.0, 6.84], [2.1, 2.1, 6.95], [2.11, 2.11, 9.86], [4.21, 0.01, 9.79], [0.0, 0.0, 12.85], [2.1, 2.1, 12.85], [2.1, 2.1, 15.82], [0.0, 0.0, 15.82], [0.0, 0.0, 18.8], [2.1, 2.1, 18.8], [2.08, 2.12, 21.8], [4.18, 0.02, 21.8], [4.17, 0.03, 24.77], [2.07, 2.13, 24.73], [4.19, 0.11, 37.88], [4.19, 2.22, 35.94], [4.19, 0.12, 33.95], [4.19, 2.22, 31.98], [4.19, 0.12, 30.03], [4.19, 2.22, 28.08], [2.09, 2.22, 37.88], [2.08, 0.11, 35.94], [2.09, 2.22, 33.95], [2.09, 0.12, 31.98], [2.09, 2.22, 30.03], [2.09, 0.12, 28.08]], "largest_force_eV_per_A": 0.064}, "notes_on_the_results": {"known_limit": "Against measurements of liquid metals on crystals with a gap, this method's works of separation did worse than predicting no change. They are those of ideal, clean faces, and can be many times the measured ones, above all on diamond, SiC and nitrides. Our DFT code often warns that a k-mesh, which is shifted off Γ, lacks the crystal's symmetry. For 107 bulk crystals with that warning, the HSE06 gaps were within 0.1 eV of VASP's. Its effect on the slabs is untested. "}, "run_times": ["structure search with the learned potential PET-MAD and D3 (26 atoms): 76 s on 16 vCPUs (AMD EPYC).", "r²SCAN+rVV10 potentials and edges of a bulk crystal in our DFT code (2 atoms): 6 s on 16 vCPUs (AMD EPYC).", "HSE06 band edges of a bulk crystal in our DFT code (2 atoms): 6 s on 16 vCPUs (AMD EPYC).", "r²SCAN+rVV10 relaxation of a slab in our DFT code, 3 runs (12 to 26 atoms): 12 to 56 s each on 16 vCPUs (AMD EPYC, Intel Xeon).", "r²SCAN+rVV10 single point of a slab in our DFT code, 3 runs (12 to 26 atoms): 9 to 48 s each on 16 vCPUs (AMD EPYC, Intel Xeon)."]}